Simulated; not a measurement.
{"series": "Selective deposition: TaCl₅ [tantalum pentachloride] on a layer of BuSH [butanethiol] on each surface", "what_changes": "the surface", "about": "These values are gathered from the members' own records, and the series may have further members that aren't given here. A pair of members is compared in the methods that have both. The methods disagree on it if two put it in opposite orders, each by more than any stated margin, and it's otherwise too close to tell if one is within that margin. Signs are counted likewise. A percentage is null where the mean size is within the margin. Agreement between methods doesn't show that they're right.", "quantities": [{"quantity": "the whole precursor's adsorption energy on the full layer, in eV", "methods_and_checks": ["Plane-wave PAW DFT on slabs in the DFT code. Learned potentials proposed the structures, r²SCAN+rVV10 converged them, and any other method is a single point on those. Energies have no zero-point terms. Each member has the fastest of its searched reactions, by transition-state theory at 250 °C and 10 Pa, so the sort can change along the series. A product can fall back until its by-product leaves, or until a further step uses it up, which is assumed to take a second. An H atom that splits off an arriving molecule on a metal is assumed not to return. The layer is one packing in a small periodic cell, on an ideal slab, and a missing molecule repeats in every cell. A real layer has a range of gaps, and boundaries and dirt, and can spread aside to make room. A co-reactant can also change it, as by hydrolysing a silane's remaining ligands. So these numbers don't say whether a real film grows. No barrier in a layer has been checked against a measurement. Forty cases on layers were searched again, from another seed and with twice the effort. In r²SCAN+rVV10, 76 bound states moved by 0.06 eV on average (5% of the binding), and three were lower by 0.2 to 0.9 eV. 126 reactions' tops moved by 0.15 eV (13% of their mean distance from the gas's level): 12 were lower by 0.2 to 1.3 eV, and 14 higher by 0.2 to 1.0. So the fastest rate at 250 °C moved over a hundredfold on 17 of 75 faces. Both searches share their potentials and their rules for sites, and can miss the same path. These are calculated steps on ideal slabs, and no forecast of whether or where a film grows, even where the methods agree. A rule that we built on such steps called 22 of 50 published cases of selective deposition rightly (44%), where always saying “no selectivity” gets 25."], "members": [{"member": "bare Cu(111)", "r²SCAN+rVV10": -0.52, "rev-vdW-DF2": -0.47, "optB88-vdW": -0.66}, {"member": "bare Ru(0001)", "r²SCAN+rVV10": -0.66, "rev-vdW-DF2": -0.59, "optB88-vdW": -0.8}, {"member": "bare W(110)", "r²SCAN+rVV10": -0.69, "rev-vdW-DF2": -0.6, "optB88-vdW": -0.79}]}, {"quantity": "the energy of the fastest reaction's top on the full layer, from the reactants, in eV"}, {"quantity": "the whole precursor's adsorption energy on the layer with one molecule missing, in eV", "methods_and_checks": ["Plane-wave PAW DFT on slabs in the DFT code. Learned potentials proposed the structures, r²SCAN+rVV10 converged them, and any other method is a single point on those. Energies have no zero-point terms. Each member has the fastest of its searched reactions, by transition-state theory at 250 °C and 10 Pa, so the sort can change along the series. A product can fall back until its by-product leaves, or until a further step uses it up, which is assumed to take a second. An H atom that splits off an arriving molecule on a metal is assumed not to return. The layer is one packing in a small periodic cell, on an ideal slab, and a missing molecule repeats in every cell. A real layer has a range of gaps, and boundaries and dirt, and can spread aside to make room. A co-reactant can also change it, as by hydrolysing a silane's remaining ligands. So these numbers don't say whether a real film grows. No barrier in a layer has been checked against a measurement. Forty cases on layers were searched again, from another seed and with twice the effort. In r²SCAN+rVV10, 76 bound states moved by 0.06 eV on average (5% of the binding), and three were lower by 0.2 to 0.9 eV. 126 reactions' tops moved by 0.15 eV (13% of their mean distance from the gas's level): 12 were lower by 0.2 to 1.3 eV, and 14 higher by 0.2 to 1.0. So the fastest rate at 250 °C moved over a hundredfold on 17 of 75 faces. Both searches share their potentials and their rules for sites, and can miss the same path. These are calculated steps on ideal slabs, and no forecast of whether or where a film grows, even where the methods agree. A rule that we built on such steps called 22 of 50 published cases of selective deposition rightly (44%), where always saying “no selectivity” gets 25."], "members": [{"member": "bare Cu(111)", "r²SCAN+rVV10": -0.75, "rev-vdW-DF2": -0.64, "optB88-vdW": -0.91}, {"member": "bare W(110)", "note": "It binds more strongly beyond a barrier to its entry. It's held by a transfer of charge, with no bond, and so this depends on its coverage.", "r²SCAN+rVV10": -1.0, "rev-vdW-DF2": -0.86, "optB88-vdW": -1.12}]}, {"quantity": "the energy of the fastest reaction's top on the layer with one molecule missing, from the reactants, in eV"}]}